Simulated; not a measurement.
{"formula": "K3CmBr6", "space_group": "P2_1/c", "property": "Bader charges", "method": {"name": "r²SCAN+rVV10, with Bader's analysis of the density", "program": "our DFT code", "known_error": "In our tests on over 100 crystals, our DFT code's and VASP's mean charges of an element differed by 0.01 e in the median, and by about 0.3 e at most, in perchlorates, where our DFT code's match a calculation with all the electrons."}, "notes": ["A Bader charge is not an oxidation state: in a salt it's usually smaller, and in an alloy it also counts how the atoms share the space.", "Our own script averages the atoms' charges, and gives any maximum of the density on a bond between two like atoms of a non-metal or metalloid to those atoms.", "The values leave out spin–orbit coupling.", "The remaining notes are on the crystal's structure and ground state.", "Nearly all the compounds of Cm from which the hull is built are copies of like elements' compounds, so a missing competing phase is likelier than usual.", "The gap of a halide in r²SCAN+rVV10 is typically 25 to 35% too narrow, by our tests.", "With spin–orbit coupling a gap in r²SCAN+rVV10 is usually too narrow, so it needn't be nearer the real one than the gap without.", "r²SCAN+rVV10 can choose the wrong magnetic order, or give one to a crystal that really has none."], "caution": "The crystal's structure or ground state is in some doubt; see the notes after the results.", "structure": {"cell": {"a": 7.57, "b": 8.396, "c": 13.164, "beta": 122.65}, "sites": [["K", "2a", 0, 0, 0], ["K", "4e", 0.205, 0.0943, 0.7447], ["Cm", "2d", 0.5, 0, 0.5], ["Br", "4e", 0.1308, 0.1712, 0.4403], ["Br", "4e", 0.2669, 0.7084, 0.4239], ["Br", "4e", 0.4071, 0.057, 0.2624]], "relaxed_in": "r²SCAN+rVV10", "starting_structure": "a guess, made by putting other elements into another crystal's structure, with its cell estimated from like compounds, by learned potentials and a fit to DFT's volumes"}, "values": {"mean_charges_e": {"K": 0.85, "Cm": 1.95, "Br": -0.75}, "mean_basin_volumes_Å3": {"K": 22.1, "Cm": 20.0, "Br": 44.1}}, "ground_state": {"method": "r²SCAN+rVV10", "program": "our DFT code", "energy_above_hull_meV_per_atom": 31, "magnetic_order": "ferromagnetic", "kind_of_order_is_decided_in_this_method": false}, "notes_on_the_results": {"notes": ["The remaining notes are on the crystal's structure and ground state.", "The magnetic order is undecided, since the lowest states are too close to rank with confidence. The spins lie 7.6 Å or more apart and hardly couple, so they would be paramagnetic at all but the lowest temperatures.", "The gap depends on the order: in r²SCAN+rVV10 and on the same k-points, another state, with opposed spins and no net moment, has a gap that is 0.12 eV wider."]}, "run_times": {"this_property": ["Our DFT code, r²SCAN+rVV10 single point with Bader charges (20 atoms, 60 k-points, spin-polarised): 1.7 min on 16 vCPUs (Intel Xeon)."]}}